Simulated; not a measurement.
{"series": "Ordered monolayers: R–OH → RO* + H*; bare α-Al₂O₃(0001); 3.41 molecules per nm²", "what_changes": "the tail", "about": "These values are gathered from the members' own records, and the series may have further members that aren't given here. A pair of members is compared in the methods that have both. The methods disagree on it if two put it in opposite orders, each by more than any stated margin, and it's otherwise too close to tell if one is within that margin. Signs are counted likewise. A percentage is null where the mean size is within the margin. Agreement between methods doesn't show that they're right.", "quantities": [{"quantity": "the energy of the equation, per molecule, in eV", "methods_and_checks": ["Plane-wave PAW DFT in VASP 6.6.1, at 0 K with no vibrations. rev-vdW-DF2 relaxed the structures, and r²SCAN+rVV10, optB88-vdW and BEEF-vdW are single points on those. These calculations missed our marks against measured monolayers, as their changes of work function are off by 69 to 87%, mostly too negative, and their energies are unchecked. A second, harder search of 55 random layers found a packing over 0.1 eV lower for 3 of them, by up to 0.3 eV (16%). It moved their changes of work function, which depend strongly on the packing, by about 0.14 eV (12%) on average, and by up to 1.6 eV."], "members": [{"member": "R = butyl", "note": "Protons moved as it relaxed. In each cell the molecules have given 1 to the face, where by the equation they give 2. The values are of the relaxed structure. ", "rev-vdW-DF2": -2.09, "r²SCAN+rVV10": -2.23, "optB88-vdW": -2.3, "BEEF-vdW": -1.86}, {"member": "R = phenyl", "rev-vdW-DF2": -2.2, "r²SCAN+rVV10": -2.36, "optB88-vdW": -2.4, "BEEF-vdW": -1.85}, {"member": "R = octyl", "note": "Protons moved as it relaxed. In each cell the molecules have given 1 to the face, where by the equation they give 2. The values are of the relaxed structure. ", "rev-vdW-DF2": -2.28, "r²SCAN+rVV10": -2.41, "optB88-vdW": -2.61, "BEEF-vdW": -2.02}, {"member": "R = 1H,1H,2H,2H-perfluorodecyl", "rev-vdW-DF2": -2.39, "r²SCAN+rVV10": -2.78, "optB88-vdW": -3.04, "BEEF-vdW": -2.3}, {"member": "R = dodecyl", "rev-vdW-DF2": -2.6, "r²SCAN+rVV10": -2.72, "optB88-vdW": -3.1, "BEEF-vdW": -2.31}, {"member": "R = octadecyl", "rev-vdW-DF2": -3.15, "r²SCAN+rVV10": -3.28, "optB88-vdW": -3.88, "BEEF-vdW": -2.63}], "agreement": {"margin": 0.1, "all methods": {"on_each_member's_sign": {"agree": 6, "disagree": 0}, "on_each_pair's_order": {"agree": 12, "disagree": 0, "too_close_to_tell": 3}}, "r²SCAN+rVV10 against rev-vdW-DF2": {"on_each_member's_sign": {"agree": 6, "disagree": 0}, "on_each_pair's_order": {"agree": 13, "disagree": 0, "too_close_to_tell": 2}, "mean_difference": -0.178, "mean_absolute_difference_as_percent_of_the_mean_size": 7.3, "mean_absolute_difference_in_changes_between_members_as_percent_of_their_mean_size": 21.9}, "optB88-vdW against rev-vdW-DF2": {"on_each_member's_sign": {"agree": 6, "disagree": 0}, "on_each_pair's_order": {"agree": 12, "disagree": 0, "too_close_to_tell": 3}, "mean_difference": -0.437, "mean_absolute_difference_as_percent_of_the_mean_size": 17.8, "mean_absolute_difference_in_changes_between_members_as_percent_of_their_mean_size": 62.6}, "BEEF-vdW against rev-vdW-DF2": {"on_each_member's_sign": {"agree": 6, "disagree": 0}, "on_each_pair's_order": {"agree": 12, "disagree": 0, "too_close_to_tell": 3}, "mean_difference": 0.29, "mean_absolute_difference_as_percent_of_the_mean_size": 11.8, "mean_absolute_difference_in_changes_between_members_as_percent_of_their_mean_size": 38.4}}}, {"quantity": "the change of work function, in eV", "methods_and_checks": ["Plane-wave PAW DFT in VASP 6.6.1, at 0 K with no vibrations. rev-vdW-DF2 relaxed the structures, and r²SCAN+rVV10, optB88-vdW and BEEF-vdW are single points on those. These calculations missed our marks against measured monolayers, as their changes of work function are off by 69 to 87%, mostly too negative, and their energies are unchecked. A second, harder search of 55 random layers found a packing over 0.1 eV lower for 3 of them, by up to 0.3 eV (16%). It moved their changes of work function, which depend strongly on the packing, by about 0.14 eV (12%) on average, and by up to 1.6 eV."], "members": [{"member": "R = butyl", "note": "Protons moved as it relaxed. In each cell the molecules have given 1 to the face, where by the equation they give 2. The values are of the relaxed structure. ", "rev-vdW-DF2": -0.34, "r²SCAN+rVV10": -0.26, "optB88-vdW": -0.34, "BEEF-vdW": -0.29}, {"member": "R = phenyl", "rev-vdW-DF2": 0.09, "r²SCAN+rVV10": 0.17, "optB88-vdW": 0.1, "BEEF-vdW": 0.18}, {"member": "R = octyl", "note": "Protons moved as it relaxed. In each cell the molecules have given 1 to the face, where by the equation they give 2. The values are of the relaxed structure. ", "rev-vdW-DF2": -0.41, "r²SCAN+rVV10": -0.35, "optB88-vdW": -0.41, "BEEF-vdW": -0.37}, {"member": "R = 1H,1H,2H,2H-perfluorodecyl", "rev-vdW-DF2": 1.02, "r²SCAN+rVV10": 1.11, "optB88-vdW": 1.03, "BEEF-vdW": 1.11}, {"member": "R = dodecyl", "rev-vdW-DF2": 1.02, "r²SCAN+rVV10": 1.12, "optB88-vdW": 1.03, "BEEF-vdW": 1.11}, {"member": "R = octadecyl", "rev-vdW-DF2": 0.25, "r²SCAN+rVV10": 0.33, "optB88-vdW": 0.26, "BEEF-vdW": 0.34}], "agreement": {"margin": 0.3, "all methods": {"on_each_member's_sign": {"agree": 3, "disagree": 0, "too_close_to_tell": 3}, "on_each_pair's_order": {"agree": 12, "disagree": 0, "too_close_to_tell": 3}}, "r²SCAN+rVV10 against rev-vdW-DF2": {"on_each_member's_sign": {"agree": 3, "disagree": 0, "too_close_to_tell": 3}, "on_each_pair's_order": {"agree": 12, "disagree": 0, "too_close_to_tell": 3}, "mean_difference": 0.0817, "mean_absolute_difference_as_percent_of_the_mean_size": 15.7, "mean_absolute_difference_in_changes_between_members_as_percent_of_their_mean_size": 2.0}, "optB88-vdW against rev-vdW-DF2": {"on_each_member's_sign": {"agree": 4, "disagree": 0, "too_close_to_tell": 2}, "on_each_pair's_order": {"agree": 12, "disagree": 0, "too_close_to_tell": 3}, "mean_difference": 0.00667, "mean_absolute_difference_as_percent_of_the_mean_size": 1.3, "mean_absolute_difference_in_changes_between_members_as_percent_of_their_mean_size": 0.7}, "BEEF-vdW against rev-vdW-DF2": {"on_each_member's_sign": {"agree": 3, "disagree": 0, "too_close_to_tell": 3}, "on_each_pair's_order": {"agree": 12, "disagree": 0, "too_close_to_tell": 3}, "mean_difference": 0.075, "mean_absolute_difference_as_percent_of_the_mean_size": 14.4, "mean_absolute_difference_in_changes_between_members_as_percent_of_their_mean_size": 3.2}}}]}